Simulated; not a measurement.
{"formula": "Rb2RhTe3O12", "space_group": "R-3m", "property": "effective masses", "method": {"name": "r²SCAN without spin–orbit coupling or phonons, as the bare bands' conductivity masses, averaged over each edge's carriers at 300 K", "program": "The DFT code and BoltzTraP2 26.3.1"}, "notes": ["A carrier's mass is the harmonic mean over directions.", "The distance to the next band is the least at one k-point, among the states within 0.1 eV of the edge.", "The masses are averaged over magnetic domains.", "Spin–orbit coupling on its heavy atoms can change the masses markedly.", "The moments are held in their order, which a real crystal may have lost at 300 K. Another order, even of nearly the same energy, can halve or double a heavy mass.", "The remaining notes are on the crystal's structure and ground state.", "The magnetic orders were compared without spin–orbit coupling, which is strong on Rh, and can change which is lowest.", "r²SCAN can choose the wrong magnetic order, or give one to a crystal that really has none."], "caution": "Some of these results are doubtful; see the notes after them.", "structure": {"cell": {"a": 7.223, "c": 17.16}, "sites": [["Rb", "6c", 0, 0, 0.3734], ["Rh", "3a", 0, 0, 0], ["Te", "9d", 0.5, 0, 0.5], ["O", "18h", 0.1309, 0.8691, 0.1902], ["O", "18h", 0.1354, 0.8646, 0.9409]], "relaxed_in": "r²SCAN", "starting_structure": "a guess, made by putting other elements into another crystal's structure, and relaxing or resizing it with learned potentials"}, "values": {"electron_mass_mₑ": 9.3, "electron_masses_by_direction_mₑ": {"in the ab plane": 21, "along c": 4.4}, "electron_density_of_states_mass_mₑ": 8.5, "effective_density_of_conduction_states_at_300_K_per_cm3": 6.2e+20, "distance_to_the_next_conduction_band_of_its_spin_eV": 1.36, "hole_mass_mₑ": 2.6, "hole_masses_by_direction_mₑ": {"in the ab plane": 4.6, "along c": 1.4}, "hole_density_of_states_mass_mₑ": 3.3, "effective_density_of_valence_states_at_300_K_per_cm3": 1.5e+20, "distance_to_the_next_valence_band_of_its_spin_eV": 0.24}, "ground_state": {"method": "r²SCAN", "program": "dft", "energy_above_hull_meV_per_atom": 0, "magnetic_order": "antiferromagnetic"}, "notes_on_the_results": {"notes": ["The gap of these bands, 0.21 eV, is well under HSE06's, 1.66, but HSE06 can overstate the gaps of such compounds, so either may be the nearer.", "The real crystal may be a metal, without these band edges.", "The magnetic cell is twice as large as the crystal's primitive cell. That folds the bands, so the next band can be the same one, brought from another wavevector.", "The remaining notes are on the crystal's structure and ground state.", "A distortion to a lower symmetry strains the crystal by up to 0.3% and shifts atoms by up to 0.09 Å, which is averaged out in the structure that is given.", "The ground state's band edges weren't searched for again with spin–orbit coupling, so its gap with that may be too wide.", "Without a U, the gap in r²SCAN of a compound with moments on an open d shell can be several times too narrow."], "on_the_method": {"known_error": "We have no test on magnets or on bands as narrow as its electrons', whose masses depend strongly on the functional, and whose real carriers often hop as small polarons."}}, "run_times": {"this_property": ["r²SCAN single point with band energies, 5 runs (36 atoms, 75 k-points, spin-polarised): from 35 s (bands at 34 k-points) to 4.0 min (bands at 320 k-points) on 16 vCPUs (Intel Xeon), summing to 13 min.", "BoltzTraP2, band interpolation and Boltzmann transport (36 atoms, 6 bands, 417 irreducible k-points): 4 s on 4 vCPUs (AMD EPYC).", "Together these used 3.6 vCPU-hours."]}}